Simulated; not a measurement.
{"title": "Ordered monolayers of R–COOH (R = dodecyl) on bare Au(111)", "method": "Plane-wave PAW DFT in VASP 6.6.1, at 0 K with no vibrations. rev-vdW-DF2 relaxed the structures, and r²SCAN+rVV10, optB88-vdW and BEEF-vdW are single points on those. The three vdW-DFs use VASP's recommended PAW datasets at 500 eV, and r²SCAN+rVV10 harder ones at 600 eV. The single points have real-space projectors, a dipole correction and on a metal a finer mesh of k-points than the relaxations. Smearing is Gaussian, of 0.15 eV on a metal and otherwise 0.03, and energies are extrapolated to none. At each density, rigid molecules with extended chains were packed from random starts, the learned potential PET-MAD-S with D3 relaxed and varied the best of those, and DFT relaxed the lowest few. The free molecule is the lowest of up to four conformers, with its chain extended.", "known_errors": "This kind of calculation missed our marks against measured monolayers, each of which was compared at its measured density, or else at the one with the lowest energy per molecule. For 33 layers the change of work function was off by 0.5 to 0.6 eV (69 to 87%, by the functional), mostly too negative, which is about as poor as guessing one value. Only 8 of those were measured from a clean face, and there rev-vdW-DF2 was off by 0.4 eV (56%). The tilts of 22 were off by 23° (109%), mostly too large. The thicknesses of 13 were off by 18%, and the densities of 18 by 19%, both mostly too small. The energies are unchecked. A second, harder search of 55 random layers found a packing over 0.1 eV lower for 3 of them, by up to 0.3 eV (16%). It moved their changes of work function, which depend strongly on the packing, by about 0.14 eV (12%) on average, and by up to 1.6 eV. Finer k-points moved 16 layers' energies by at most 0.02 eV (0.3% on average). The layer is a perfect crystal with at most three molecules in its cell, on a flat face. So small a cell can space the heads unevenly, which overstates a layer's crowding. A real layer has disordered chains, domains and pinholes, and may rebuild the face, as thiolates do on Cu, Ag and Au by binding adatoms. The search started from the stated form of the head, with acidic protons free to move, so another form may be lower. No barrier to forming the layer, or to its falling apart, was calculated. The energies leave out the entropy that a gas loses on binding, and any solvent, so they don't by themselves say which density forms. ", "face": {"name": "bare Au(111)", "made": "The slab was cut from the bulk crystal, with 4 atomic layers. The lowest 2 are held at the bulk's places. It keeps the lattice constants of r²SCAN+rVV10, and was relaxed again in each layer's own cell.", "caveat": "The slab lacks the real face's herringbone reconstruction."}, "molecule": {"formula": "C₁₃H₂₆O₂", "smiles": "OC(=O)CCCCCCCCCCCC", "R": "dodecyl"}, "equation": "R–COOH → RCOO* + ½ H₂", "notation": "* marks what is on the face, and a negative energy is downhill from the clean face and the gas. A tilt is from the face's normal, and the thickness runs from the clean face's highest atom to each molecule's highest, both other than H, and is averaged over the cell's molecules. The change of work function is that of the vacuum level over the face, against that under the slab.", "layers": [{"molecules_per_nm²": 5.49, "area_per_molecule_Å²": 18.2, "molecules_in_the_cell": 2, "k_points": "6×9", "energy_of_the_equation_per_molecule_eV": {"rev-vdW-DF2": -0.73, "r²SCAN+rVV10": -0.87, "optB88-vdW": -1.24, "BEEF-vdW": 0.06}, "energy_per_area_in_rev-vdW-DF2_eV_per_nm²": -4.0, "change_of_work_function_eV": {"rev-vdW-DF2": -1.03, "r²SCAN+rVV10": -0.87, "optB88-vdW": -0.96, "BEEF-vdW": -0.75}, "work_function_of_the_clean_slab_eV": {"rev-vdW-DF2": 5.47, "r²SCAN+rVV10": 5.28, "optB88-vdW": 5.49, "BEEF-vdW": 5.37}, "tilt_of_each_tail_degrees": [29, 29], "thickness_Å": 16.1, "gauche_bonds_within_the_cell's_tails": 0, "each_molecule's_bonds_to_the_face_Å": ["O–Au 2.20, O–Au 2.22", "O–Au 2.23, O–Au 2.26"], "packings_relaxed_with_the_potential": 80, "DFT's_other_packings_above_it_eV_per_molecule": [0.0, 0.05]}, {"molecules_per_nm²": 4.58, "area_per_molecule_Å²": 21.8, "molecules_in_the_cell": 1, "k_points": "9×9", "energy_of_the_equation_per_molecule_eV": {"rev-vdW-DF2": -0.68, "r²SCAN+rVV10": -0.76, "optB88-vdW": -1.17, "BEEF-vdW": -0.24}, "energy_per_area_in_rev-vdW-DF2_eV_per_nm²": -3.1, "change_of_work_function_eV": {"rev-vdW-DF2": -0.89, "r²SCAN+rVV10": -0.74, "optB88-vdW": -0.83, "BEEF-vdW": -0.62}, "work_function_of_the_clean_slab_eV": {"rev-vdW-DF2": 5.44, "r²SCAN+rVV10": 5.25, "optB88-vdW": 5.46, "BEEF-vdW": 5.34}, "tilt_of_each_tail_degrees": [38], "thickness_Å": 15.1, "gauche_bonds_within_the_cell's_tails": 0, "each_molecule's_bonds_to_the_face_Å": ["O–Au 2.22, O–Au 2.26"], "packings_relaxed_with_the_potential": 61, "DFT's_other_packings_above_it_eV_per_molecule": [0.01, 0.01]}, {"molecules_per_nm²": 3.92, "area_per_molecule_Å²": 25.5, "molecules_in_the_cell": 2, "k_points": "6×6", "energy_of_the_equation_per_molecule_eV": {"rev-vdW-DF2": -0.65, "r²SCAN+rVV10": -0.77, "optB88-vdW": -1.11, "BEEF-vdW": -0.02}, "energy_per_area_in_rev-vdW-DF2_eV_per_nm²": -2.5, "change_of_work_function_eV": {"rev-vdW-DF2": -0.79, "r²SCAN+rVV10": -0.66, "optB88-vdW": -0.72, "BEEF-vdW": -0.55}, "work_function_of_the_clean_slab_eV": {"rev-vdW-DF2": 5.49, "r²SCAN+rVV10": 5.3, "optB88-vdW": 5.5, "BEEF-vdW": 5.39}, "tilt_of_each_tail_degrees": [49, 50], "thickness_Å": 12.9, "gauche_bonds_within_the_cell's_tails": 0, "each_molecule's_bonds_to_the_face_Å": ["O–Au 2.24, O–Au 2.27", "O–Au 2.19, O–Au 2.26"], "packings_relaxed_with_the_potential": 80, "DFT's_other_packings_above_it_eV_per_molecule": [0.02, 0.1]}], "between_the_densities": {"molecules_per_nm²_with_the_lowest_energy_per_molecule": {"rev-vdW-DF2": 5.49, "r²SCAN+rVV10": 5.49, "optB88-vdW": 5.49, "BEEF-vdW": 4.58}, "one_density_is_within_0.05_eV_of_the_lowest_in_every_method": false, "energy_of_each_added_molecule_eV": {"from 3.92 to 4.58 per nm²": {"rev-vdW-DF2": -0.8, "r²SCAN+rVV10": -0.7, "optB88-vdW": -1.5, "BEEF-vdW": -1.6}, "from 4.58 to 5.49 per nm²": {"rev-vdW-DF2": -1.0, "r²SCAN+rVV10": -1.5, "optB88-vdW": -1.6, "BEEF-vdW": 1.6}}, "note": "An added molecule's energy is a small difference between two layers, which magnifies their errors several times."}, "structure_of_one_layer": {"molecules_per_nm²": 4.58, "cell_Å": [[-0.0, 5.022, 0.0], [-4.349, -2.511, 0.0], [0.0, 0.0, 42.0]], "atoms_Å": ["Au -2.90 1.67 1.00 held", "Au -1.45 0.84 3.37 held", "Au 0.03 0.01 5.77", "Au -2.89 1.71 8.18", "Au -1.45 -0.84 1.00 held", "Au 0.00 3.35 3.37 held", "Au -2.92 0.02 5.77", "Au -1.45 -0.82 8.07", "Au 0.00 1.67 1.00 held", "Au -2.90 -1.67 3.37 held", "Au -1.45 2.50 5.74", "Au -0.00 1.72 8.13", "O -0.28 1.59 10.32", "C -1.40 1.47 10.91", "O -2.57 1.58 10.41", "C -1.34 1.10 12.39", "C -0.02 1.48 13.07", "C 0.12 0.87 14.47", "C 1.45 1.23 15.14", "C 1.65 0.57 16.50", "C 2.98 0.93 17.16", "C 3.20 0.24 18.50", "C 4.52 0.61 19.17", "C 4.74 -0.08 20.51", "C 6.05 0.30 21.19", "C 6.26 -0.38 22.55", "C 7.57 0.02 23.22", "H -2.22 1.53 12.90", "H -1.47 0.00 12.41", "H 0.81 1.14 12.43", "H 0.06 2.58 13.13", "H 0.04 -0.24 14.39", "H -0.72 1.18 15.12", "H 1.51 2.33 15.25", "H 2.28 0.95 14.47", "H 0.82 0.84 17.17", "H 1.59 -0.53 16.38", "H 3.03 2.03 17.29", "H 3.81 0.68 16.47", "H 3.15 -0.85 18.37", "H 2.36 0.50 19.19", "H 5.36 0.36 18.49", "H 4.57 1.71 19.31", "H 4.70 -1.18 20.37", "H 3.89 0.16 21.19", "H 6.90 0.04 20.53", "H 6.10 1.40 21.32", "H 5.41 -0.13 23.21", "H 6.23 -1.48 22.42", "H 7.70 -0.48 24.19", "H 7.60 1.11 23.40", "H 8.43 -0.23 22.59"]}, "run_times": ["rev-vdW-DF2 relaxation of a molecule in VASP, with the learned potential PET-MAD-S choosing the steps, 2 runs (41 atoms): 335 to 336 s each on 32 vCPUs (AMD EPYC).", "single points of a molecule in VASP, in rev-vdW-DF2, optB88-vdW, BEEF-vdW (41 atoms): 373 s on 32 vCPUs (AMD EPYC).", "single points of a molecule in VASP, in r²SCAN+rVV10 (41 atoms): 443 s on 32 vCPUs (AMD EPYC).", "rev-vdW-DF2 relaxation of a molecule in VASP, with the learned potential PET-MAD-S choosing the steps (2 atoms): 160 s on 8 vCPUs (AMD EPYC).", "single points of a molecule in VASP, in rev-vdW-DF2, optB88-vdW, BEEF-vdW (2 atoms): 206 s on 8 vCPUs (AMD EPYC).", "single points of a molecule in VASP, in r²SCAN+rVV10 (2 atoms): 183 s on 8 vCPUs (AMD EPYC).", "search over packings with the learned potential PET-MAD-S and D3, 2 runs (100 to 108 atoms): 506 to 663 s each on 32 vCPUs (AMD EPYC, Intel Xeon).", "rev-vdW-DF2 relaxation in VASP, with the learned potential PET-MAD-S choosing the steps, 9 runs (52 to 108 atoms): 587 to 2,970 s each on 32 vCPUs (AMD EPYC, Intel Xeon).", "rev-vdW-DF2 relaxation in VASP, with the learned potential PET-MAD-S choosing the steps, 7 runs (12 to 28 atoms): 407 to 1,877 s each on 16 vCPUs (AMD EPYC, Intel Xeon).", "single points in VASP, in rev-vdW-DF2, optB88-vdW, BEEF-vdW, 4 runs (52 to 108 atoms): 1,064 to 2,996 s each on 32 vCPUs (AMD EPYC).", "single points in VASP, in r²SCAN+rVV10, 6 runs (12 to 108 atoms): 1,456 to 6,546 s each on 32 vCPUs (AMD EPYC, Intel Xeon).", "single points in VASP, in rev-vdW-DF2, with spin, 3 runs (52 to 108 atoms): 517 to 1,202 s each on 32 vCPUs (AMD EPYC).", "single points in VASP, in rev-vdW-DF2, optB88-vdW, BEEF-vdW, 4 runs (12 to 28 atoms): 998 to 2,439 s each on 16 vCPUs (AMD EPYC, Intel Xeon).", "search over packings with the learned potential PET-MAD-S and D3 (52 atoms): 202 s on 16 vCPUs (Intel Xeon)."]}